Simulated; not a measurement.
{"formula": "Mg4RhPt3", "space_group": "I4/mmm", "property": "Bader charges", "method": {"name": "r²SCAN, with Bader's analysis of the density", "program": "our DFT code", "known_error": "In our tests on over 100 crystals, our DFT code's and VASP's mean charges of an element differed by 0.01 e in the median, and by about 0.3 e at most, in perchlorates, where our DFT code's match a calculation with all the electrons."}, "notes": ["Sites are numbered by element in the order of the structure's list, and are given only where an element's atoms differ by 0.05 e or more.", "A Bader charge is not an oxidation state: in a salt it's usually smaller, and in an alloy it also counts how the atoms share the space.", "Our own script averages the atoms' charges, and gives any maximum of the density on a bond between two like atoms of a non-metal or metalloid to those atoms.", "Electrons between the atoms, as in an electride, count as an atom's unless the density has a maximum there.", "The values leave out spin–orbit coupling."], "values": {"mean_charges_e": {"Mg": 1.62, "Rh": -1.31, "Pt": -1.72}, "charges_of_unlike_sites_e": {"Pt1": -1.9, "Pt2": -1.63}, "mean_basin_volumes_Å3": {"Mg": 5.0, "Rh": 23.0, "Pt": 26.1}}, "structure": {"cell": {"a": 4.42, "c": 12.407}, "sites": [["Mg", "8g", 0, 0.5, 0.1232], ["Rh", "2a", 0, 0, 0], ["Pt", "2b", 0, 0, 0.5], ["Pt", "4e", 0, 0, 0.249]], "relaxed_in": "r²SCAN", "starting_structure": "a guess, made by putting other elements into another crystal's structure, and relaxing or resizing it with learned potentials"}, "ground_state": {"method": "r²SCAN", "program": "our DFT code", "energy_above_hull_meV_per_atom": 4, "magnetic_order": "none"}, "run_times": {"this_property": ["Our DFT code, r²SCAN single point with Bader charges (8 atoms, 800 k-points): 17 s on 4 vCPUs (AMD EPYC)."]}}